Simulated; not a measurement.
{"series": "Pairs of Li on a site of Zn with a defect on a site of In in crystalline InGaZnO4 with Ga and Zn ordered, at the charge +1", "what_changes": "the partner", "about": "These values are gathered from the members' own records, and the series may have further members that aren't given here. A pair of members is compared in the methods that have both. The methods disagree on it if two put it in opposite orders, each by more than any stated margin, and it's otherwise too close to tell if one is within that margin. Signs are counted likewise. A percentage is null where the mean size is within the margin. Agreement between methods doesn't show that they're right.", "quantities": [{"quantity": "the relaxation volume with the Fermi level tied to the conduction band's edge, in Å³", "methods_and_checks": ["Plane-wave PAW DFT, from supercells' stresses, with each method on its own lattice. Against measurements, and as a share of their mean size, HSE06 missed the volumes of 12 dopants in Si, Ge, GaAs and diamond by 20% on average, the pressure shifts of 16 levels in Si, Ge, GaAs and InP by 19%, and the traceless dipoles of 6 defects in Si and diamond by 26%, with every clear sign right. Most of those levels' shifts are largely the band's own. No other host was checked, and so no oxide or nitride."], "members": [{"member": "Hf on a site of In", "HSE06": 2.8, "DD-r²SCAN": 3.1, "HSEsol": 2.5}, {"member": "Sn on a site of In", "HSE06": 3.5, "DD-r²SCAN": 3.3, "HSEsol": 3.2}, {"member": "W on a site of In", "HSE06": 1.3, "DD-r²SCAN": 1.0, "r²SCAN": 0.7}], "agreement": {"margin": 0.7, "all methods": {"on_each_member's_sign": {"agree": 2, "disagree": 0, "too_close_to_tell": 1}, "on_each_pair's_order": {"agree": 2, "disagree": 0, "too_close_to_tell": 1}}, "DD-r²SCAN against HSE06": {"on_each_member's_sign": {"agree": 3, "disagree": 0}, "on_each_pair's_order": {"agree": 2, "disagree": 0, "too_close_to_tell": 1}, "mean_difference": -0.0667, "mean_absolute_difference_as_percent_of_the_mean_size": 10.5, "mean_absolute_difference_in_changes_between_members_as_percent_of_their_mean_size": 27.3}, "HSEsol against HSE06": {"on_each_member's_sign": {"agree": 2, "disagree": 0}, "on_each_pair's_order": {"agree": 0, "disagree": 0, "too_close_to_tell": 1}, "mean_difference": -0.3, "mean_absolute_difference_as_percent_of_the_mean_size": 9.5, "mean_absolute_difference_in_changes_between_members_as_percent_of_their_mean_size": 0.0}}}]}